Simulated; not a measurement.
{"formula": "SrSb2O4", "space_group": "C2/m", "property": "orbital make-up of the electronic states", "method": {"name": "r²SCAN+rVV10, with Löwdin's projections of the states", "program": "our DFT code", "known_error": "In our tests on 61 crystals, our DFT code and VASP agreed within 0.05 eV on a centre and 1 point on a share nine times in ten, but another choice of orbitals often changes a share by 10 to 60% of itself, and typically moves a centre by 0.1 eV, or by 0.3 for an early metal's d and 0.7 for a metal's p."}, "notes": ["Our DFT code projects the states on free atoms' orbitals, made orthogonal by Löwdin's method, and our own script averages over energy, so counts and shares are approximate.", "A shell's centre is the mean energy of the middle 80% of its filled states, over all its element's atoms, and its marks are the means around their 10% and 90% points. Its count includes its share of the bonds, so a formally empty shell has one too.", "What a shell has below the lowest energy that is counted, as in the 2s bands of N, O and F, is left out, so its count can be short.", "Energies are from the valence-band top, and states are counted down to −12 eV, or −17 for Sb 5s. A shell may have gaps between its marks, so its centre is a mean and needn't be a level. Weight in a distant band can pull a mark far out, and the centre too.", "The shares of the highest filled and the lowest empty state are means over any states that are degenerate with them. Those within 0.3 eV can differ, since a flatter band nearby can outweigh that state.", "The rest of the states lies in shells that aren't named, such as most elements' outer s, or in no orbital, as between the atoms. Most metals' empty p shells aren't projected on, so their neighbours' counts and shares take in part of that weight.", "The empty d shell of Sr is projected on for the shares, and not for the counts.", "The d shell of Sr is wide enough to take in part of the neighbours' states, so its weight in the filled states can be too high.", "These states are calculated without spin–orbit coupling, which would split Sb 5p.", "The remaining notes are on the crystal's structure and ground state.", "The gap in r²SCAN+rVV10 is typically 20 to 30% too narrow, by our tests."], "caution": "The crystal's structure or ground state is in some doubt; see the notes after the results.", "structure": {"cell": {"a": 19.33, "b": 4.161, "c": 6.302, "beta": 97.08}, "sites": [["Sr", "4i", 0.2437, 0, 0.2526], ["Sb", "4i", 0.0947, 0, 0.8582], ["Sb", "4i", 0.413, 0, 0.7183], ["O", "4i", 0.0986, 0, 0.1835], ["O", "4i", 0.1937, 0, 0.8608], ["O", "4i", 0.3163, 0, 0.605], ["O", "4i", 0.4044, 0, 0.0376]], "relaxed_in": "r²SCAN+rVV10", "starting_structure": "a guess, made by putting other elements into another crystal's structure, and relaxing or resizing it with learned potentials"}, "values": {"filled_shells": {"Sb 5s": {"electrons_per_atom": 1.5, "centre_eV": -6.09, "lower_mark_eV": -8.8, "upper_mark_eV": -0.5}, "Sb 5p": {"electrons_per_atom": 1.6, "centre_eV": -3.18, "lower_mark_eV": -5.6, "upper_mark_eV": -0.5}, "O 2p": {"electrons_per_atom": 5.1, "centre_eV": -2.61, "lower_mark_eV": -6.0, "upper_mark_eV": -0.9}}, "shares_within_0.3_eV_of_the_valence_band_top_percent": {"O 2p": 57, "Sb 5p": 20, "Sb 5s": 19, "Sr 4d": 1, "the rest": 2}, "shares_within_0.3_eV_of_the_conduction_band_bottom_percent": {"Sb 5p": 60, "O 2p": 20, "Sr 4d": 3, "Sb 5s": 3, "the rest": 15}, "shares_of_the_highest_filled_state_percent": {"O 2p": 54, "Sb 5s": 22, "Sb 5p": 21, "Sr 4d": 1, "the rest": 2}, "shares_of_the_lowest_empty_state_percent": {"Sb 5p": 61, "O 2p": 17, "Sr 4d": 5, "the rest": 17}}, "ground_state": {"method": "r²SCAN+rVV10", "program": "our DFT code", "energy_above_hull_meV_per_atom": 6, "magnetic_order": "none"}, "notes_on_the_results": {"notes": ["The remaining notes are on the crystal's structure and ground state.", "Learned potentials relaxed some other structures of this formula and put them higher, and DFT didn't calculate them, so one may still be lower."]}, "run_times": {"this_property": ["Our DFT code, r²SCAN+rVV10 single point with density of states, 2 runs (14 atoms, 144 k-points, 1,764-point k-mesh for the density of states): 51 to 63 s each on 16 vCPUs (AMD EPYC).", "Of these, the runs added for the analysis of the shells (methods run: r²SCAN+rVV10) used 17 vCPU-minutes.", "Of these, the runs added for the analysis of the band edges (methods run: r²SCAN+rVV10) used 14 vCPU-minutes.", "A calculation may also rest on runs that weren't added for it."]}}